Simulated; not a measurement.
{"formula": "In11Se16", "space_group": "P-4m2", "property": "plasma frequency and Fermi velocity", "method": {"name": "r²SCAN+rVV10", "program": "The DFT code and BoltzTraP2 26.3.1", "known_error": "In our tests on 28 metals, its plasma frequencies missed the measured ones by 13% in the median and were mostly too high, most of all in the magnets Fe and FeSn, at 1.7 and 2.6 times the measured."}, "notes": ["BoltzTraP2 interpolated the bands from 90 irreducible k-points. The sums over the Fermi surface are at 300 K, without spin–orbit coupling. The plasma frequency is Drude's, unscreened. All electrons are taken to have one mean free path λ, which isn't calculated. Correlations that make electrons heavier are left out."], "structure": {"cell": {"a": 8.071, "c": 11.164}, "sites": [["In", "1a", 0, 0, 0], ["In", "2g", 0, 0.5, 0.2564], ["In", "4j", 0.2739, 0, 0.3802], ["In", "4k", 0.2537, 0.5, 0.8621], ["Se", "4j", 0.2219, 0, 0.6233], ["Se", "4j", 0.2677, 0, 0.1293], ["Se", "4k", 0.245, 0.5, 0.624], ["Se", "4k", 0.2645, 0.5, 0.1146]], "relaxed_in": "r²SCAN+rVV10", "starting_structure": "a guess, made by putting other elements into another crystal's structure, and relaxing or resizing it with learned potentials"}, "values": {"plasma_frequency_eV": 1.98, "rms_fermi_velocity_1e5_m_per_s": 5.3, "resistivity_times_mean_free_path_1e-16_ohm_m2": 69.4, "lowest_plasma_frequency_eV": 1.76, "highest_plasma_frequency_eV": 2.09, "resistivity_times_mean_free_path_along_best_axis_1e-16_ohm_m2": 65.1, "resistivity_times_mean_free_path_along_worst_axis_1e-16_ohm_m2": 80.0}, "ground_state": {"method": "r²SCAN+rVV10", "program": "dft", "energy_above_hull_meV_per_atom": 11, "magnetic_order": "none"}, "notes_on_the_results": {"notes": ["The plasma frequency is 2.09 eV in the ab plane and 1.76 along c, with a root mean square of 1.98. On their own k-mesh, these sums have 0.14 states per eV and atom at the Fermi level.", "The resistivity times λ is 65.1 × 10⁻¹⁶ Ω m² in the ab plane and 80.0 along c, with a harmonic mean of 69.4."]}, "run_times": {"this_property": ["r²SCAN+rVV10 single point with band energies, 5 runs (27 atoms, 64 k-points): from 28 s (bands at 18 k-points) to 5.5 min (bands at 320 k-points) on 16 vCPUs (AMD EPYC), summing to 12 min.", "BoltzTraP2, band interpolation and Boltzmann transport, 3 runs (27 atoms, 5 bands): from 2 s (18 irreducible k-points) to 3 s (90 irreducible k-points) on 4 vCPUs (AMD EPYC), summing to 7 s.", "Together these used 3.1 vCPU-hours."]}}